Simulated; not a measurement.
{"series": "Re at the Σ5 (310)[001] symmetric tilt boundary of bcc metals", "what_changes": "the host", "about": "These values are gathered from the members' own records, and the series may have further members that aren't given here. A pair of members is compared in the methods that have both. The methods disagree on it if two put it in opposite orders, each by more than any stated margin, and it's otherwise too close to tell if one is within that margin. Signs are counted likewise. A percentage is null where the mean size is within the margin. Agreement between methods doesn't show that they're right.", "quantities": [{"quantity": "segregation energy, in eV: the guest's lowest form at the boundary less its lowest in the bulk, so negative where it's bound", "methods_and_checks": ["r²SCAN relaxations, from a learned potential's search, with the other methods as single points on those structures, scaled to their own lattices. They're at 0 K, with one guest in a small periodic cell. In our tests on 14 cases in metals, twice the area moved the lowest segregation energy by 0.04 eV on average (6% of the mean size, and at most 0.20 eV), and the change in the work of separation by 0.05 eV on average (5% of the mean size, and at most 0.39 eV). Harder searches on other potentials found a form over 0.05 eV lower, in the bulk or at the boundary, in none of 40 random cases, and on the faces in 1 of 40. This sort missed its lab check, of segregation energies in metals. Differences between guests' enthalpies in one metal were off by 0.43 eV, or 139% of their measured size. The median of three of our higher-energy boundaries stood for a polycrystal. Ours is the lowest site's energy at 0 K, while a measurement is made hot, and averages over many sites."], "members": [{"member": "Mo", "r²SCAN": -0.16, "PBEsol": -0.17, "RPBE": -0.17}, {"member": "W", "r²SCAN": -0.4, "PBEsol": -0.39, "RPBE": -0.39}], "agreement": {"margin": 0.05, "all methods": {"on_each_member's_sign": {"agree": 2, "disagree": 0}, "on_each_pair's_order": {"agree": 1, "disagree": 0}}, "PBEsol against r²SCAN": {"on_each_member's_sign": {"agree": 2, "disagree": 0}, "on_each_pair's_order": {"agree": 1, "disagree": 0}, "mean_difference": 0.0, "mean_absolute_difference_as_percent_of_the_mean_size": 3.6, "mean_absolute_difference_in_changes_between_members_as_percent_of_their_mean_size": 8.3}, "RPBE against r²SCAN": {"on_each_member's_sign": {"agree": 2, "disagree": 0}, "on_each_pair's_order": {"agree": 1, "disagree": 0}, "mean_difference": 0.0, "mean_absolute_difference_as_percent_of_the_mean_size": 3.6, "mean_absolute_difference_in_changes_between_members_as_percent_of_their_mean_size": 8.3}}}, {"quantity": "change in the ideal work of separation, in eV for each guest, when the boundary is parted into two free faces, with the guest in its lowest form on or just under either face", "methods_and_checks": ["r²SCAN relaxations, from a learned potential's search, with the other methods as single points on those structures, scaled to their own lattices. They're at 0 K, with one guest in a small periodic cell. In our tests on 14 cases in metals, twice the area moved the lowest segregation energy by 0.04 eV on average (6% of the mean size, and at most 0.20 eV), and the change in the work of separation by 0.05 eV on average (5% of the mean size, and at most 0.39 eV). Harder searches on other potentials found a form over 0.05 eV lower, in the bulk or at the boundary, in none of 40 random cases, and on the faces in 1 of 40. This sort passed its lab check, of the sign of a guest's effect on cohesion in metals. Most of those measurements are loose, and the size of the change is unchecked."], "members": [{"member": "Mo", "r²SCAN": 0.16, "PBEsol": 0.16, "RPBE": 0.17}, {"member": "W", "r²SCAN": 0.1, "PBEsol": 0.11, "RPBE": 0.07}], "agreement": {"margin": 0.05, "all methods": {"on_each_member's_sign": {"agree": 2, "disagree": 0}, "on_each_pair's_order": {"agree": 0, "disagree": 0, "too_close_to_tell": 1}}, "PBEsol against r²SCAN": {"on_each_member's_sign": {"agree": 2, "disagree": 0}, "on_each_pair's_order": {"agree": 0, "disagree": 0, "too_close_to_tell": 1}, "mean_difference": 0.005, "mean_absolute_difference_as_percent_of_the_mean_size": 3.8, "mean_absolute_difference_in_changes_between_members_as_percent_of_their_mean_size": 16.7}, "RPBE against r²SCAN": {"on_each_member's_sign": {"agree": 2, "disagree": 0}, "on_each_pair's_order": {"agree": 1, "disagree": 0}, "mean_difference": -0.01, "mean_absolute_difference_as_percent_of_the_mean_size": 15.4, "mean_absolute_difference_in_changes_between_members_as_percent_of_their_mean_size": 66.7}}}]}